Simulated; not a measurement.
{"subject": "Diffusion of the Ti vacancy along the coincidence interface of C54 TiSi2(001) with Ta-terminated WC-type TaN(0001)", "series": ["Vacancies, alone or with a guest, diffusing along the coincidence interface of C54 TiSi2(001) with Ta-terminated WC-type TaN(0001), in which the moving element changes", "Diffusion of the Ti vacancy along interfaces of TiSi2 (C54), in which the liner or cap changes"], "method": "Plane-wave PAW r²SCAN, at a cutoff of 510 eV, with no spin–orbit coupling, zero-point energy, tunnelling or entropy. The periodic cell has 259 sites and one defect, 12.6 Å from its images. Its size is fixed, as are the atoms at its second interface, 13.0 Å away through the TiSi2 and 11.2 Å on the other side. The perfect crystal's cell has 96 sites, and meshes that are about as dense. A learned potential proposed the defect's forms and the hops between them, some of several atoms at once, from 4.5 Å into the TiSi2, where heights are negative, to 1.0 Å beyond the interface. An optimiser of ours then relaxed on r²SCAN's forces the forms that might be lowest, and the forms and saddles of the lowest routes, aiming at 0.03 eV/Å, on 4 k-points and with a Gaussian smearing of 0.25 eV. Those runs had no spin. Hops in which atoms pass from site to site in a ring round the cell, or that take an antisite about half its width from the rest of the defect, were left out. Each relaxed hop was traced from end to end, in steps that move no atom by more than about 1 Å, so a short one may have no points but its ends and its top. No frequencies were calculated. Each energy is a single point on 19 k-points, with a search for lower electronic states, extrapolated from a smearing of 0.15 eV. There the program solves a few k-points and interpolates to the rest, and the search's trials take a coarser mesh. The other methods are such single points on r²SCAN's deciding structures, on 19 k-points, scaled to their own volume of TiSi2: PBEsol (480 eV, lengths × 0.996) and RPBE (480 eV, lengths × 1.0114). Lengths, charges and moments are r²SCAN's. A route is a chain of hops that carries the defect on without end, at least partly along the named direction, and its migration barrier is its highest point over that defect's lowest form. Either element could hop into the vacancy, making antisites near it (up to three in the search's starts), so the defect is any such group that lacks one Ti atom, and it travels whole. Routes that need a second vacancy are left out. The clean interface has the crystal's composition, and a strongly bound defect may mean that a real one doesn't. Each migration barrier counts from the lowest state in its own cell, so where the interface binds the mover it can have a higher one than the crystal and still carry more.", "known_errors": "In random cases without a gap, a second search, twice as hard and on another potential, changed the easiest direction's value by 0.03 eV on average (2% of the mean value), and by over 0.1 eV in 4 of 32, and the other direction's by 0.02 eV on average (1% of the mean value), and by over 0.1 eV in 3 of 32. In tests, mostly of metals' grain boundaries, a new search in a cell of about twice the area changed the easiest direction's value by 0.15 eV on average (8% of the mean value), and by over 0.1 eV in 7 of 12, and the other direction's by 0.13 eV on average (6% of the mean value), and by over 0.1 eV in 3 of 11. One ordered boundary or interface at 0 K isn't a real one, which is more disordered and has many routes. ", "lab_check": "This sort missed its lab check, of activation energies along wires' interfaces. Differences between liners or caps were off by 0.39 eV, or 128% of their measured size. Real liners and caps are often amorphous, and ours are crystals.", "clean_interface": {"method": "r²SCAN", "surface_cells_of_wire_and_partner": [7, 19], "angle_between_their_shortest_lattice_vectors_deg": 4.2, "wire_strain_percent": 0, "partner_principal_strains_percent": [-1.2, -1.8], "wire_thickness_A": 13.0, "partner_thickness_A": 11.1, "wire_atoms_in_a_full_layer": 21, "wire_atoms_added_at_the_interface": 0, "wires_outer_layers": [{"atoms": 21, "spacing_from_the_partners_first_layer_A": 2.35}], "pairs_across_the_interface": {"Si-N": {"shortest_A": 3.7}, "Si-Ta": {"shortest_A": 2.55, "within_3.37_A": {"pairs_per_nm2": 26.2, "mean_A": 2.8}}, "Ti-N": {"shortest_A": 3.95}, "Ti-Ta": {"shortest_A": 2.62, "within_3.96_A": {"pairs_per_nm2": 21.8, "mean_A": 3.23}}}, "work_of_separation_J_m2": 4.22, "work_of_parting_one_layer_within_the_wire_J_m2": 2.88, "found_by": "learned potentials' searches over translations and the number of the wire's formula units, with the lowest forms relaxed in r²SCAN. The orientation and termination were chosen, and the interface was kept sharp."}, "doubts": ["Some of these results are doubtful; see the notes after them."], "in_the_perfect_crystal": [{"defect": "the Ti vacancy", "searched": {"PET-MAD": {"starts": 228, "forms": 192, "paths": 189}, "r²SCAN": {"forms": 6, "paths": 1, "further_tops_looked_at": 2}}, "forms": [{"form": "A", "emptiest_Ti_site_before_it_was_emptied": {"neighbours_A": {"Si": [2.55, 2.55, 2.55, 2.55, 2.74, 2.74, 2.74, 2.74, 2.78, 2.78], "Ti": [3.19, 3.19, 3.19, 3.19]}, "next_atom_beyond_those_A": 4.18, "Voronoi_volume_A3": 14.0}, "nearest_atom_to_that_site_now_A": 2.42, "over_the_lowest_form_eV": {"r²SCAN": 0.0}}, {"form": "B", "antisites": ["Si on Ti, 2.5 Å from the empty site"], "element_of_the_empty_site": "Si", "emptiest_Si_site_before_it_was_emptied": {"neighbours_A": {"Si": [2.52, 2.52, 2.67, 2.79, 2.79, 3.19, 3.19, 3.19, 3.19], "Ti": [2.55, 2.55, 2.74, 2.74, 2.78]}, "next_atom_beyond_those_A": 4.18, "Voronoi_volume_A3": 13.9}, "nearest_atom_to_that_site_now_A": 2.52, "over_the_lowest_form_eV": {"r²SCAN": 1.98}}, {"form": "C", "antisites": ["Si on Ti, 2.7 Å from the empty site"], "element_of_the_empty_site": "Si", "emptiest_Si_site_before_it_was_emptied": {"neighbours_A": {"Si": [2.52, 2.52, 2.67, 2.79, 2.79, 3.19, 3.19, 3.19, 3.19], "Ti": [2.55, 2.55, 2.74, 2.74, 2.78]}, "next_atom_beyond_those_A": 4.18, "Voronoi_volume_A3": 13.9}, "nearest_atom_to_that_site_now_A": 2.48, "over_the_lowest_form_eV": {"r²SCAN": 2.3}}, {"form": "D", "antisites": ["Si on Ti, 2.8 Å from the empty site"], "element_of_the_empty_site": "Si", "emptiest_Si_site_before_it_was_emptied": {"neighbours_A": {"Si": [2.52, 2.52, 2.67, 2.79, 2.79, 3.19, 3.19, 3.19, 3.19], "Ti": [2.55, 2.55, 2.74, 2.74, 2.78]}, "next_atom_beyond_those_A": 4.18, "Voronoi_volume_A3": 13.9}, "nearest_atom_to_that_site_now_A": 2.48, "over_the_lowest_form_eV": {"r²SCAN": 2.45}}, {"form": "E", "antisites": ["Si on Ti, 2.5 Å from the empty site"], "atoms_between_sites": ["Si"], "element_of_the_empty_site": "Si", "emptiest_Si_site_before_it_was_emptied": {"neighbours_A": {"Si": [2.52, 2.52, 2.67, 2.79, 2.79, 3.19, 3.19, 3.19, 3.19], "Ti": [2.55, 2.55, 2.74, 2.74, 2.78]}, "next_atom_beyond_those_A": 4.18, "Voronoi_volume_A3": 13.9}, "nearest_atom_to_that_site_now_A": 1.44, "host_atoms_well_off_their_sites": 1, "over_the_lowest_form_eV": {"r²SCAN": 2.48}}, {"form": "F", "antisites": ["Si on Ti, 4.2 Å from the empty site"], "element_of_the_empty_site": "Si", "emptiest_Si_site_before_it_was_emptied": {"neighbours_A": {"Si": [2.52, 2.52, 2.67, 2.79, 2.79, 3.19, 3.19, 3.19, 3.19], "Ti": [2.55, 2.55, 2.74, 2.74, 2.78]}, "next_atom_beyond_those_A": 4.18, "Voronoi_volume_A3": 13.9}, "nearest_atom_to_that_site_now_A": 2.41, "over_the_lowest_form_eV": {"r²SCAN": 2.76}}], "main_hops": [{"hop": 1, "between_forms": ["A", "A"], "atoms_that_move_A": [["Ti", 3.28]], "Ti_at_the_top": {"neighbours_A": {"Si": [2.4, 2.4, 2.46, 2.46]}, "next_atom_beyond_those_A": 3.06, "Voronoi_volume_A3": 18.0, "Bader_charge_e": 1.21}, "top_over_its_two_ends_eV": {"r²SCAN": [3.84, 3.84]}, "top_over_the_lowest_form_eV": {"r²SCAN": 3.84}}], "lowest_route_in_any_direction": {"hops_in_a_repeat": 2, "repeat_A": 5.92, "highest_hop": 1, "migration_barrier_eV": {"r²SCAN": 3.84, "PBEsol": 3.84, "RPBE": 3.57}}}], "at_the_interface": [{"defect": "the Ti vacancy", "searched": {"PET-MAD": {"starts": 796, "forms": 391, "paths": 822}, "r²SCAN": {"forms": 47, "paths": 19, "further_tops_looked_at": 8}}, "forms": [{"form": "A", "emptiest_Ti_site_before_it_was_emptied": {"height_A": -1.23, "neighbours_A": {"Si": [2.52, 2.55, 2.66, 2.69, 2.79, 2.83, 2.85, 2.98], "Ta": [2.64], "Ti": [2.94]}, "next_atom_beyond_those_A": 3.3, "Voronoi_volume_A3": 15.4}, "nearest_atom_to_that_site_now_A": 1.7, "host_atoms_well_off_their_sites": 1, "over_the_lowest_form_eV": {"r²SCAN": 0.0}}, {"form": "B", "emptiest_Ti_site_before_it_was_emptied": {"height_A": -1.23, "neighbours_A": {"Si": [2.52, 2.55, 2.66, 2.69, 2.79, 2.83, 2.85, 2.98], "Ta": [2.64], "Ti": [2.94]}, "next_atom_beyond_those_A": 3.3, "Voronoi_volume_A3": 15.4}, "nearest_atom_to_that_site_now_A": 2.24, "over_the_lowest_form_eV": {"r²SCAN": 0.06}}, {"form": "C", "emptiest_Ti_site_before_it_was_emptied": {"height_A": -1.22, "neighbours_A": {"Si": [2.52, 2.53, 2.66, 2.7, 2.8, 2.82, 2.84, 3.0], "Ta": [2.62], "Ti": [2.95]}, "next_atom_beyond_those_A": 3.26, "Voronoi_volume_A3": 15.4}, "nearest_atom_to_that_site_now_A": 2.27, "over_the_lowest_form_eV": {"r²SCAN": 0.1}}, {"form": "D", "atoms_between_sites": ["Si", "Si", "Si", "Si", "Ti"], "element_of_the_empty_site": "Si", "emptiest_Si_site_before_it_was_emptied": {"height_A": -3.31, "neighbours_A": {"Ti": [2.52, 2.57, 2.72, 2.76, 2.82], "Si": [2.54, 2.58, 2.63, 2.81, 2.84]}, "next_atom_beyond_those_A": 3.2, "Voronoi_volume_A3": 14.2}, "nearest_atom_to_that_site_now_A": 2.26, "host_atoms_well_off_their_sites": 1, "over_the_lowest_form_eV": {"r²SCAN": 0.15}}, {"form": "E", "emptiest_Ti_site_before_it_was_emptied": {"height_A": -1.22, "neighbours_A": {"Si": [2.52, 2.53, 2.66, 2.7, 2.8, 2.82, 2.84, 3.0], "Ta": [2.62], "Ti": [2.95]}, "next_atom_beyond_those_A": 3.26, "Voronoi_volume_A3": 15.4}, "nearest_atom_to_that_site_now_A": 1.92, "over_the_lowest_form_eV": {"r²SCAN": 0.16}}, {"form": "F", "emptiest_Ti_site_before_it_was_emptied": {"height_A": -1.23, "neighbours_A": {"Si": [2.52, 2.55, 2.66, 2.69, 2.79, 2.83, 2.85, 2.98], "Ta": [2.64], "Ti": [2.94]}, "next_atom_beyond_those_A": 3.3, "Voronoi_volume_A3": 15.4}, "nearest_atom_to_that_site_now_A": 2.27, "over_the_lowest_form_eV": {"r²SCAN": 0.23}}, {"form": "G", "atoms_between_sites": ["Si", "Si", "Si", "Si", "Si"], "element_of_the_empty_site": "Si", "emptiest_Si_site_before_it_was_emptied": {"height_A": -1.49, "neighbours_A": {"Si": [2.37, 2.63, 2.67, 2.97, 2.98, 3.11], "Ti": [2.42, 2.7, 2.7, 2.7], "Ta": [2.55]}, "next_atom_beyond_those_A": 3.83, "Voronoi_volume_A3": 14.1}, "nearest_atom_to_that_site_now_A": 1.84, "host_atoms_well_off_their_sites": 2, "over_the_lowest_form_eV": {"r²SCAN": 0.27}}, {"form": "H", "atoms_between_sites": ["Si", "Si", "Si", "Si", "Si", "Si", "Ti"], "element_of_the_empty_site": "Si", "emptiest_Si_site_before_it_was_emptied": {"height_A": -1.49, "neighbours_A": {"Si": [2.37, 2.63, 2.67, 2.97, 2.98, 3.11], "Ti": [2.42, 2.7, 2.7, 2.7], "Ta": [2.55]}, "next_atom_beyond_those_A": 3.83, "Voronoi_volume_A3": 14.1}, "nearest_atom_to_that_site_now_A": 1.83, "host_atoms_well_off_their_sites": 3, "over_the_lowest_form_eV": {"r²SCAN": 0.35}}], "main_hops": [], "lowest_route_along_[110]": "None was finished.", "lowest_route_along_the_normal_to_[110]": "None was finished."}], "no_result": "These searches give no migration barrier along the interface.", "notes_on_the_results": {"doubts": ["For the Ti vacancy, at the interface: in r²SCAN, the cell without the defect is magnetic, which may be an artefact."]}, "run_times": ["search for forms and paths on the learned potential PET-MAD, 2 runs (258 atoms): 2,982 to 26,400 s each on 16 vCPUs (AMD EPYC).", "r²SCAN relaxations of forms, paths and saddles in the DFT code, 80 runs (258 atoms): 445 to 22,783 s each on 16 vCPUs (AMD EPYC, AMD EPYC 9755, Intel Xeon, Intel Xeon 6975P-C, Intel Xeon Platinum 8259CL, Intel Xeon Platinum 8375C, Intel Xeon Platinum 8488C).", "search for forms and paths on the learned potential PET-MAD, 11 runs (95 to 258 atoms): 3 to 6,320 s each on 8 vCPUs (AMD EPYC, Intel Xeon).", "r²SCAN relaxations of forms, paths and saddles in the DFT code, in which at least one calculation stopped for want of memory, 2 runs: 1,525 to 5,352 s each on 16 vCPUs (AMD EPYC, Intel Xeon).", "r²SCAN relaxations of forms, paths and saddles in the DFT code, 2 runs (258 atoms): 3,421 to 3,749 s each on 32 vCPUs (AMD EPYC, Intel Xeon).", "r²SCAN single point, with a search for lower electronic states, in the DFT code, 8 runs (258 atoms): 160 to 262 s each on one H100.", "PBEsol stresses of the perfect crystal, for its lattice, in the DFT code (6 atoms): 76 s on 16 vCPUs (AMD EPYC).", "PBEsol single point, with a search for lower electronic states, in the DFT code (258 atoms): 55 s on one H100.", "RPBE stresses of the perfect crystal, for its lattice, in the DFT code (6 atoms): 59 s on 16 vCPUs (AMD EPYC).", "RPBE single point, with a search for lower electronic states, in the DFT code (258 atoms): 73 s on one H100.", "r²SCAN single point, with a search for lower electronic states, in the DFT code (259 atoms): 185 s on one H200.", "PBEsol single point, with a search for lower electronic states, in the DFT code (259 atoms): 52 s on one H200.", "RPBE single point, with a search for lower electronic states, in the DFT code (259 atoms): 74 s on one H200.", "r²SCAN relaxations of forms, paths and saddles in the DFT code, 6 runs (95 atoms): 307 to 1,102 s each on 8 vCPUs (AMD EPYC).", "r²SCAN single point, with a search for lower electronic states, in the DFT code, 8 runs (95 to 96 atoms): 430 to 551 s each on 8 vCPUs (AMD EPYC).", "PBEsol single point, with a search for lower electronic states, in the DFT code, 3 runs (95 to 96 atoms): 212 to 241 s each on 8 vCPUs (AMD EPYC).", "RPBE single point, with a search for lower electronic states, in the DFT code, 3 runs (95 to 96 atoms): 198 to 232 s each on 8 vCPUs (AMD EPYC)."]}